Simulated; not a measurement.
{"series": "Selective deposition: Ti(NMe₂)₄ [tetrakis(dimethylamido)titanium] on a layer of each inhibitor on amorphous Si₃N₄ with 4.3 NH₂ and 4.3 NH per nm²", "what_changes": "the inhibitor", "about": "These values are gathered from the members' own records, and the series may have further members that aren't given here. A pair of members is compared in the methods that have both. The methods disagree on it if two put it in opposite orders, each by more than any stated margin, and it's otherwise too close to tell if one is within that margin. Signs are counted likewise. A percentage is null where the mean size is within the margin. Agreement between methods doesn't show that they're right.", "quantities": [{"quantity": "the whole precursor's adsorption energy on the full layer, in eV", "methods_and_checks": ["Plane-wave PAW DFT on slabs in the DFT code. Learned potentials proposed the structures, r²SCAN+rVV10 converged them, and any other method is a single point on those. Energies have no zero-point terms. Each member has the fastest of its searched reactions, by transition-state theory at 250 °C and 10 Pa, so the sort can change along the series. A product can fall back until its by-product leaves, or until a further step uses it up, which is assumed to take a second. An H atom that splits off an arriving molecule on a metal is assumed not to return. The layer is one packing in a small periodic cell, on an ideal slab, and a missing molecule repeats in every cell. A real layer has a range of gaps, and boundaries and dirt, and can spread aside to make room. A co-reactant can also change it, as by hydrolysing a silane's remaining ligands. So these numbers don't say whether a real film grows. No barrier in a layer has been checked against a measurement. Forty cases on layers were searched again, from another seed and with twice the effort. In r²SCAN+rVV10, 76 bound states moved by 0.06 eV on average (5% of the binding), and three were lower by 0.2 to 0.9 eV. 126 reactions' tops moved by 0.15 eV (13% of their mean distance from the gas's level): 12 were lower by 0.2 to 1.3 eV, and 14 higher by 0.2 to 1.0. So the fastest rate at 250 °C moved over a hundredfold on 17 of 75 faces. Both searches share their potentials and their rules for sites, and can miss the same path. These are calculated steps on ideal slabs, and no forecast of whether or where a film grows, even where the methods agree. A rule that we built on such steps called 22 of 50 published cases of selective deposition rightly (44%), where always saying “no selectivity” gets 25."], "members": [{"member": "AcOH [acetic acid]", "r²SCAN+rVV10": -0.87, "rev-vdW-DF2": -0.73, "optB88-vdW": -1.12, "HSE06-D3(BJ)": -0.84, "ωB97M-V": -0.99}, {"member": "Hacac [acetylacetone (enol)]", "r²SCAN+rVV10": -0.73, "rev-vdW-DF2": -0.66, "optB88-vdW": -0.98, "HSE06-D3(BJ)": -0.75, "ωB97M-V": -0.82}], "agreement": {"margin": 0.1, "all methods": {"on_each_member's_sign": {"agree": 2, "disagree": 0}, "on_each_pair's_order": {"agree": 0, "disagree": 0, "too_close_to_tell": 1}}, "rev-vdW-DF2 against r²SCAN+rVV10": {"on_each_member's_sign": {"agree": 2, "disagree": 0}, "on_each_pair's_order": {"agree": 0, "disagree": 0, "too_close_to_tell": 1}, "mean_difference": 0.105, "mean_absolute_difference_as_percent_of_the_mean_size": 13.1, "mean_absolute_difference_in_changes_between_members_as_percent_of_their_mean_size": 50.0}, "optB88-vdW against r²SCAN+rVV10": {"on_each_member's_sign": {"agree": 2, "disagree": 0}, "on_each_pair's_order": {"agree": 1, "disagree": 0}, "mean_difference": -0.25, "mean_absolute_difference_as_percent_of_the_mean_size": 31.3, "mean_absolute_difference_in_changes_between_members_as_percent_of_their_mean_size": 0.0}, "HSE06-D3(BJ) against r²SCAN+rVV10": {"on_each_member's_sign": {"agree": 2, "disagree": 0}, "on_each_pair's_order": {"agree": 0, "disagree": 0, "too_close_to_tell": 1}, "mean_difference": 0.005, "mean_absolute_difference_as_percent_of_the_mean_size": 3.1, "mean_absolute_difference_in_changes_between_members_as_percent_of_their_mean_size": 35.7}, "ωB97M-V against r²SCAN+rVV10": {"on_each_member's_sign": {"agree": 2, "disagree": 0}, "on_each_pair's_order": {"agree": 1, "disagree": 0}, "mean_difference": -0.105, "mean_absolute_difference_as_percent_of_the_mean_size": 13.1, "mean_absolute_difference_in_changes_between_members_as_percent_of_their_mean_size": 21.4}}}, {"quantity": "the energy of the fastest reaction's top on the full layer, from the reactants, in eV", "methods_and_checks": ["Plane-wave PAW DFT on slabs in the DFT code. Learned potentials proposed the structures, r²SCAN+rVV10 converged them, and any other method is a single point on those. Energies have no zero-point terms. Each member has the fastest of its searched reactions, by transition-state theory at 250 °C and 10 Pa, so the sort can change along the series. A product can fall back until its by-product leaves, or until a further step uses it up, which is assumed to take a second. An H atom that splits off an arriving molecule on a metal is assumed not to return. The layer is one packing in a small periodic cell, on an ideal slab, and a missing molecule repeats in every cell. A real layer has a range of gaps, and boundaries and dirt, and can spread aside to make room. A co-reactant can also change it, as by hydrolysing a silane's remaining ligands. So these numbers don't say whether a real film grows. No barrier in a layer has been checked against a measurement. Forty cases on layers were searched again, from another seed and with twice the effort. In r²SCAN+rVV10, 76 bound states moved by 0.06 eV on average (5% of the binding), and three were lower by 0.2 to 0.9 eV. 126 reactions' tops moved by 0.15 eV (13% of their mean distance from the gas's level): 12 were lower by 0.2 to 1.3 eV, and 14 higher by 0.2 to 1.0. So the fastest rate at 250 °C moved over a hundredfold on 17 of 75 faces. Both searches share their potentials and their rules for sites, and can miss the same path. These are calculated steps on ideal slabs, and no forecast of whether or where a film grows, even where the methods agree. A rule that we built on such steps called 22 of 50 published cases of selective deposition rightly (44%), where always saying “no selectivity” gets 25."], "members": [{"member": "AcOH [acetic acid]", "note": "N–H* + Ti(NMe₂)₄ → N–Ti(NMe₂)₃* + HNMe₂.", "r²SCAN+rVV10": 0.58, "rev-vdW-DF2": 0.81, "optB88-vdW": 0.45, "HSE06-D3(BJ)": 0.82, "ωB97M-V": 0.66}, {"member": "Hacac [acetylacetone (enol)]", "note": "[C₅H₇O₂]* + Ti(NMe₂)₄ → NMe₂* + [C₅H₇O₂]Ti(NMe₂)₃, where the inhibitor's group is in square brackets. Its top is a constrained structure, and no saddle.", "r²SCAN+rVV10": 4.6, "rev-vdW-DF2": 4.77, "optB88-vdW": 4.46, "HSE06-D3(BJ)": 5.06, "ωB97M-V": 4.61}], "agreement": {"margin": 0.1, "all methods": {"on_each_member's_sign": {"agree": 2, "disagree": 0}, "on_each_pair's_order": {"agree": 1, "disagree": 0}}, "rev-vdW-DF2 against r²SCAN+rVV10": {"on_each_member's_sign": {"agree": 2, "disagree": 0}, "on_each_pair's_order": {"agree": 1, "disagree": 0}, "mean_difference": 0.2, "mean_absolute_difference_as_percent_of_the_mean_size": 7.7, "mean_absolute_difference_in_changes_between_members_as_percent_of_their_mean_size": 1.5}, "optB88-vdW against r²SCAN+rVV10": {"on_each_member's_sign": {"agree": 2, "disagree": 0}, "on_each_pair's_order": {"agree": 1, "disagree": 0}, "mean_difference": -0.135, "mean_absolute_difference_as_percent_of_the_mean_size": 5.2, "mean_absolute_difference_in_changes_between_members_as_percent_of_their_mean_size": 0.2}, "HSE06-D3(BJ) against r²SCAN+rVV10": {"on_each_member's_sign": {"agree": 2, "disagree": 0}, "on_each_pair's_order": {"agree": 1, "disagree": 0}, "mean_difference": 0.35, "mean_absolute_difference_as_percent_of_the_mean_size": 13.5, "mean_absolute_difference_in_changes_between_members_as_percent_of_their_mean_size": 5.5}, "ωB97M-V against r²SCAN+rVV10": {"on_each_member's_sign": {"agree": 2, "disagree": 0}, "on_each_pair's_order": {"agree": 1, "disagree": 0}, "mean_difference": 0.045, "mean_absolute_difference_as_percent_of_the_mean_size": 1.7, "mean_absolute_difference_in_changes_between_members_as_percent_of_their_mean_size": 1.7}}}, {"quantity": "the whole precursor's adsorption energy on the layer with one molecule missing, in eV", "methods_and_checks": ["Plane-wave PAW DFT on slabs in the DFT code. Learned potentials proposed the structures, r²SCAN+rVV10 converged them, and any other method is a single point on those. Energies have no zero-point terms. Each member has the fastest of its searched reactions, by transition-state theory at 250 °C and 10 Pa, so the sort can change along the series. A product can fall back until its by-product leaves, or until a further step uses it up, which is assumed to take a second. An H atom that splits off an arriving molecule on a metal is assumed not to return. The layer is one packing in a small periodic cell, on an ideal slab, and a missing molecule repeats in every cell. A real layer has a range of gaps, and boundaries and dirt, and can spread aside to make room. A co-reactant can also change it, as by hydrolysing a silane's remaining ligands. So these numbers don't say whether a real film grows. No barrier in a layer has been checked against a measurement. Forty cases on layers were searched again, from another seed and with twice the effort. In r²SCAN+rVV10, 76 bound states moved by 0.06 eV on average (5% of the binding), and three were lower by 0.2 to 0.9 eV. 126 reactions' tops moved by 0.15 eV (13% of their mean distance from the gas's level): 12 were lower by 0.2 to 1.3 eV, and 14 higher by 0.2 to 1.0. So the fastest rate at 250 °C moved over a hundredfold on 17 of 75 faces. Both searches share their potentials and their rules for sites, and can miss the same path. These are calculated steps on ideal slabs, and no forecast of whether or where a film grows, even where the methods agree. A rule that we built on such steps called 22 of 50 published cases of selective deposition rightly (44%), where always saying “no selectivity” gets 25."], "members": [{"member": "AcOH [acetic acid]", "r²SCAN+rVV10": -0.88, "rev-vdW-DF2": -0.7, "optB88-vdW": -1.08, "HSE06-D3(BJ)": -0.88, "ωB97M-V": -1.01}, {"member": "Hacac [acetylacetone (enol)]", "r²SCAN+rVV10": -0.66, "rev-vdW-DF2": -0.5, "optB88-vdW": -0.79, "HSE06-D3(BJ)": -0.49, "ωB97M-V": -0.64}], "agreement": {"margin": 0.1, "all methods": {"on_each_member's_sign": {"agree": 2, "disagree": 0}, "on_each_pair's_order": {"agree": 1, "disagree": 0}}, "rev-vdW-DF2 against r²SCAN+rVV10": {"on_each_member's_sign": {"agree": 2, "disagree": 0}, "on_each_pair's_order": {"agree": 1, "disagree": 0}, "mean_difference": 0.17, "mean_absolute_difference_as_percent_of_the_mean_size": 22.1, "mean_absolute_difference_in_changes_between_members_as_percent_of_their_mean_size": 9.1}, "optB88-vdW against r²SCAN+rVV10": {"on_each_member's_sign": {"agree": 2, "disagree": 0}, "on_each_pair's_order": {"agree": 1, "disagree": 0}, "mean_difference": -0.165, "mean_absolute_difference_as_percent_of_the_mean_size": 21.4, "mean_absolute_difference_in_changes_between_members_as_percent_of_their_mean_size": 31.8}, "HSE06-D3(BJ) against r²SCAN+rVV10": {"on_each_member's_sign": {"agree": 2, "disagree": 0}, "on_each_pair's_order": {"agree": 1, "disagree": 0}, "mean_difference": 0.085, "mean_absolute_difference_as_percent_of_the_mean_size": 11.0, "mean_absolute_difference_in_changes_between_members_as_percent_of_their_mean_size": 77.3}, "ωB97M-V against r²SCAN+rVV10": {"on_each_member's_sign": {"agree": 2, "disagree": 0}, "on_each_pair's_order": {"agree": 1, "disagree": 0}, "mean_difference": -0.055, "mean_absolute_difference_as_percent_of_the_mean_size": 9.7, "mean_absolute_difference_in_changes_between_members_as_percent_of_their_mean_size": 68.2}}}, {"quantity": "the energy of the fastest reaction's top on the layer with one molecule missing, from the reactants, in eV", "methods_and_checks": ["Plane-wave PAW DFT on slabs in the DFT code. Learned potentials proposed the structures, r²SCAN+rVV10 converged them, and any other method is a single point on those. Energies have no zero-point terms. Each member has the fastest of its searched reactions, by transition-state theory at 250 °C and 10 Pa, so the sort can change along the series. A product can fall back until its by-product leaves, or until a further step uses it up, which is assumed to take a second. An H atom that splits off an arriving molecule on a metal is assumed not to return. The layer is one packing in a small periodic cell, on an ideal slab, and a missing molecule repeats in every cell. A real layer has a range of gaps, and boundaries and dirt, and can spread aside to make room. A co-reactant can also change it, as by hydrolysing a silane's remaining ligands. So these numbers don't say whether a real film grows. No barrier in a layer has been checked against a measurement. Forty cases on layers were searched again, from another seed and with twice the effort. In r²SCAN+rVV10, 76 bound states moved by 0.06 eV on average (5% of the binding), and three were lower by 0.2 to 0.9 eV. 126 reactions' tops moved by 0.15 eV (13% of their mean distance from the gas's level): 12 were lower by 0.2 to 1.3 eV, and 14 higher by 0.2 to 1.0. So the fastest rate at 250 °C moved over a hundredfold on 17 of 75 faces. Both searches share their potentials and their rules for sites, and can miss the same path. These are calculated steps on ideal slabs, and no forecast of whether or where a film grows, even where the methods agree. A rule that we built on such steps called 22 of 50 published cases of selective deposition rightly (44%), where always saying “no selectivity” gets 25."], "members": [{"member": "AcOH [acetic acid]", "note": "N–H* + Ti(NMe₂)₄ → N–Ti(NMe₂)₃* + HNMe₂. Its top is a constrained structure, and no saddle.", "r²SCAN+rVV10": 0.1, "rev-vdW-DF2": 0.28, "optB88-vdW": -0.14, "HSE06-D3(BJ)": 0.2, "ωB97M-V": 0.04}, {"member": "Hacac [acetylacetone (enol)]", "note": "N–H* + Ti(NMe₂)₄ → N–Ti(NMe₂)₃* + HNMe₂. Its top is a constrained structure, and no saddle.", "r²SCAN+rVV10": 1.96, "rev-vdW-DF2": 2.28, "optB88-vdW": 1.86, "HSE06-D3(BJ)": 2.25, "ωB97M-V": 1.87}], "agreement": {"margin": 0.1, "all methods": {"on_each_member's_sign": {"agree": 1, "disagree": 1}, "on_each_pair's_order": {"agree": 1, "disagree": 0}}, "rev-vdW-DF2 against r²SCAN+rVV10": {"on_each_member's_sign": {"agree": 1, "disagree": 0, "too_close_to_tell": 1}, "on_each_pair's_order": {"agree": 1, "disagree": 0}, "mean_difference": 0.25, "mean_absolute_difference_as_percent_of_the_mean_size": 24.3, "mean_absolute_difference_in_changes_between_members_as_percent_of_their_mean_size": 7.5}, "optB88-vdW against r²SCAN+rVV10": {"on_each_member's_sign": {"agree": 1, "disagree": 0, "too_close_to_tell": 1}, "on_each_pair's_order": {"agree": 1, "disagree": 0}, "mean_difference": -0.17, "mean_absolute_difference_as_percent_of_the_mean_size": 16.5, "mean_absolute_difference_in_changes_between_members_as_percent_of_their_mean_size": 7.5}, "HSE06-D3(BJ) against r²SCAN+rVV10": {"on_each_member's_sign": {"agree": 1, "disagree": 0, "too_close_to_tell": 1}, "on_each_pair's_order": {"agree": 1, "disagree": 0}, "mean_difference": 0.195, "mean_absolute_difference_as_percent_of_the_mean_size": 18.9, "mean_absolute_difference_in_changes_between_members_as_percent_of_their_mean_size": 10.2}, "ωB97M-V against r²SCAN+rVV10": {"on_each_member's_sign": {"agree": 1, "disagree": 0, "too_close_to_tell": 1}, "on_each_pair's_order": {"agree": 1, "disagree": 0}, "mean_difference": -0.075, "mean_absolute_difference_as_percent_of_the_mean_size": 7.3, "mean_absolute_difference_in_changes_between_members_as_percent_of_their_mean_size": 1.6}}}]}